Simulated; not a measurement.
{"material": "amorphous Al₄₅Si₃₁Sc₁₆La₈ oxide", "family": "silicate, aluminate and oxynitride glasses", "design": {"Al": 45, "Mg": 0, "Sr": 0, "La": 8, "Y": 0, "Sc": 16, "Ta": 0, "Ti": 0, "nitrogen": 0}, "nominal_atomic_percent": {"Al": 16.95, "Si": 11.68, "Sc": 6.03, "La": 3.01, "O": 62.34}, "method": "One small cell of this glass, which a learned potential quenched from the melt. r²SCAN in the DFT code relaxed the atoms without spin, in a cell whose volume the potential had set, and HSE06 was run on the result. A gap lies between a cell's highest filled and lowest empty levels at Γ, so tail and defect states count. The formation energy is from the elements' crystals and O₂ and N₂ molecules, with no correction. The quench is many orders of magnitude faster than any real melt's, and the glass has no hydrogen or pores, so a deposited film may be denser or lighter. This composition may crystallise or unmix when it is really melted.", "check_against_measurements": "None of these values has been checked against measurements.", "atoms_in_the_cell": {"Al": 13, "La": 2, "O": 50, "Sc": 5, "Si": 10}, "shows_crystalline_order": false, "formation_energy_ev_per_atom": -3.181, "r2scan_gap_ev": 3.752, "hse06_gap_ev": 5.004, "relaxation": {"converged": true, "steps": 8, "energy_change_ev": -0.103, "largest_force_left_ev_per_angstrom": 0.039}, "structure_from_the_learned_potential": {"cubic_cell_side_angstrom": 10.157, "positions_angstrom": {"Al": [[7.87, 8.742, 4.01], [3.345, 1.639, 9.009], [4.035, 6.807, 0.079], [9.592, 5.22, 8.625], [6.139, 0.971, 0.265], [8.691, 5.955, 5.47], [7.967, 2.915, 0.724], [2.143, 4.542, 8.89], [8.117, 3.951, 3.777], [5.477, 5.196, 4.758], [0.646, 0.943, 0.293], [8.396, 5.66, 0.993], [2.693, 3.961, 1.317]], "La": [[5.012, 8.675, 5.904], [10.031, 9.452, 6.239]], "O": [[6.116, 4.314, 7.881], [8.97, 5.742, 7.114], [0.845, 8.519, 8.241], [1.047, 9.004, 4.455], [0.993, 5.798, 9.381], [8.005, 4.157, 2.064], [4.812, 3.583, 4.87], [0.689, 3.909, 7.905], [7.443, 2.384, 4.216], [6.638, 8.611, 7.65], [3.615, 2.923, 2.364], [5.169, 5.815, 3.16], [7.748, 10.065, 5.234], [1.958, 8.233, 2.025], [9.859, 6.283, 1.885], [0.107, 1.64, 8.964], [4.742, 7.832, 1.356], [4.762, 2.091, 7.879], [3.479, 4.881, 7.812], [3.279, 5.347, 0.48], [1.282, 4.244, 2.291], [5.423, 1.047, 5.175], [2.887, 8.026, 9.701], [8.826, 6.844, 9.713], [1.705, 1.1, 1.777], [3.512, 8.079, 4.286], [9.98, 9.462, 0.477], [3.296, 9.393, 7.345], [10.104, 1.595, 6.366], [1.497, 6.421, 3.861], [8.748, 7.614, 4.974], [7.268, 9.736, 0.314], [6.516, 1.988, 1.637], [2.175, 0.235, 9.568], [5.24, 6.533, 8.962], [6.293, 8.142, 3.588], [7.251, 5.092, 4.812], [4.49, 0.669, 10.099], [6.908, 2.26, 9.422], [9.625, 4.865, 4.193], [2.486, 1.78, 4.467], [9.078, 1.499, 1.069], [2.57, 3.051, 9.9], [6.975, 6.692, 1.366], [8.641, 4.315, 9.899], [8.524, 9.53, 2.67], [5.137, 6.151, 6.238], [7.219, 2.07, 6.854], [4.059, 0.54, 2.754], [2.326, 1.986, 7.484]], "Sc": [[3.337, 9.53, 1.239], [7.06, 7.833, 9.296], [3.734, 2.253, 5.933], [5.383, 2.179, 3.248], [0.595, 7.497, 0.267]], "Si": [[6.269, 2.713, 7.994], [2.316, 9.057, 8.546], [7.036, 1.349, 5.422], [2.76, 1.579, 2.91], [0.673, 2.277, 7.612], [2.027, 7.984, 3.68], [0.54, 5.443, 3.037], [5.79, 7.101, 2.43], [8.637, 10.053, 1.201], [4.968, 5.467, 7.721]]}}, "structure_relaxed_by_dft": {"cubic_cell_side_angstrom": 10.157, "positions_angstrom": {"Al": [[7.869, 8.768, 4.019], [3.353, 1.631, 9.003], [4.06, 6.797, 0.087], [9.6, 5.217, 8.611], [6.14, 0.989, 0.257], [8.683, 5.961, 5.469], [7.979, 2.936, 0.727], [2.137, 4.521, 8.857], [8.121, 3.948, 3.779], [5.467, 5.198, 4.77], [0.65, 0.922, 0.285], [8.399, 5.674, 0.992], [2.713, 3.96, 1.315]], "La": [[5.007, 8.686, 5.891], [10.004, 9.432, 6.277]], "O": [[6.128, 4.331, 7.887], [8.968, 5.741, 7.109], [0.847, 8.491, 8.268], [1.047, 8.973, 4.511], [0.999, 5.769, 9.389], [7.989, 4.168, 2.066], [4.795, 3.587, 4.856], [0.688, 3.89, 7.879], [7.41, 2.384, 4.195], [6.723, 8.603, 7.648], [3.609, 2.899, 2.366], [5.168, 5.838, 3.18], [7.713, 10.077, 5.256], [1.948, 8.259, 2.042], [9.864, 6.275, 1.878], [0.117, 1.613, 8.955], [4.763, 7.841, 1.353], [4.763, 2.103, 7.868], [3.492, 4.88, 7.816], [3.325, 5.348, 0.523], [1.276, 4.225, 2.265], [5.403, 1.059, 5.159], [2.892, 8.002, 9.716], [8.829, 6.842, 9.705], [1.706, 1.079, 1.777], [3.513, 8.094, 4.283], [9.96, 9.461, 0.489], [3.31, 9.352, 7.365], [10.103, 1.596, 6.347], [1.509, 6.414, 3.844], [8.722, 7.612, 4.966], [7.268, 9.759, 0.317], [6.505, 1.997, 1.638], [2.189, 0.212, 9.577], [5.253, 6.566, 8.942], [6.295, 8.167, 3.586], [7.246, 5.077, 4.821], [4.498, 0.677, 10.09], [6.911, 2.27, 9.408], [9.625, 4.863, 4.183], [2.503, 1.772, 4.468], [9.078, 1.518, 1.072], [2.581, 3.058, 9.892], [6.984, 6.693, 1.384], [8.651, 4.323, 9.9], [8.521, 9.567, 2.682], [5.15, 6.163, 6.245], [7.199, 2.104, 6.831], [4.04, 0.52, 2.755], [2.326, 1.962, 7.486]], "Sc": [[3.326, 9.511, 1.239], [7.057, 7.86, 9.289], [3.707, 2.277, 5.933], [5.359, 2.164, 3.246], [0.572, 7.474, 0.244]], "Si": [[6.259, 2.727, 7.986], [2.322, 9.028, 8.558], [7.016, 1.367, 5.412], [2.75, 1.563, 2.909], [0.671, 2.261, 7.596], [2.021, 7.982, 3.699], [0.545, 5.431, 3.026], [5.806, 7.113, 2.441], [8.636, 10.079, 1.211], [4.977, 5.479, 7.719]]}}, "run_times": ["a learned potential's quench at 7 K/ps in LAMMPS, 4 melts to a run, 4 runs (401 atoms): 2,782 to 3,992 s each on 4 vCPUs (AMD EPYC, Intel Xeon).", "a learned potential's quench of 6 small cells in LAMMPS (77 atoms): 228 s on 4 vCPUs (AMD EPYC).", "r²SCAN relaxation, 6 runs (77 to 82 atoms): 24 to 110 s each on 16 vCPUs (Intel Xeon).", "r²SCAN single point, 6 runs (77 to 82 atoms): 9 to 15 s each on 16 vCPUs (Intel Xeon).", "HSE06 single point, 6 runs (77 to 82 atoms): 21 to 43 s each on 16 vCPUs (Intel Xeon)."]}